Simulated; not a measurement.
{"series": "incorporation of an adatom, as the crystal changes (dopant: Si; its sublattice: cation sites; face: (110); cover: none)", "what_changes": "the crystal", "about": "These values are gathered from the members' own records, and the series may have further members that aren't given here. A pair of members is compared in the methods that have both. The methods disagree on it if two put it in opposite orders, each by more than any stated margin, and it's otherwise too close to tell if one is within that margin. Signs are counted likewise. A percentage is null where the mean size is within the margin. Agreement between methods doesn't show that they're right.", "quantities": [{"quantity": "the incorporation energy, in eV", "methods_and_checks": ["Plane-wave PAW DFT on slabs in the DFT code, with no zero-point terms. A learned potential proposed the structures, r²SCAN+rVV10 converged them, and any other method is a single point on those. This sort of energy hasn't been checked against measurements. RPBE has no dispersion term, so can put a state that dispersion binds, as it does a large adsorbed molecule, far too high. The methods' agreement is therefore also counted without it."], "members": [{"member": "AlAs", "r²SCAN+rVV10": 0.01, "HSE06-D3(BJ)": 0.0, "rev-vdW-DF2": -0.12, "RPBE": -0.12, "ωB97M-V": 0.13}, {"member": "GaAs", "r²SCAN+rVV10": -0.8, "HSE06-D3(BJ)": -0.82, "rev-vdW-DF2": -0.93, "RPBE": -0.96}, {"member": "GaSb", "r²SCAN+rVV10": -0.68, "HSE06-D3(BJ)": -0.71, "rev-vdW-DF2": -0.77, "RPBE": -0.81}, {"member": "InAs", "r²SCAN+rVV10": -1.05, "HSE06-D3(BJ)": -1.04, "rev-vdW-DF2": -1.23, "RPBE": -1.29}, {"member": "InP", "r²SCAN+rVV10": -1.25, "HSE06-D3(BJ)": -1.22, "rev-vdW-DF2": -1.41, "RPBE": -1.45}], "agreement": {"margin": 0.03, "all methods but RPBE": {"on_each_member's_sign": {"agree": 4, "disagree": 1}, "on_each_pair's_order": {"agree": 10, "disagree": 0}}, "all methods": {"on_each_member's_sign": {"agree": 4, "disagree": 1}, "on_each_pair's_order": {"agree": 10, "disagree": 0}}, "HSE06-D3(BJ) against r²SCAN+rVV10": {"on_each_member's_sign": {"agree": 4, "disagree": 0, "too_close_to_tell": 1}, "on_each_pair's_order": {"agree": 10, "disagree": 0}, "mean_difference": -0.004, "mean_absolute_difference_as_percent_of_the_mean_size": 2.6, "mean_absolute_difference_in_changes_between_members_as_percent_of_their_mean_size": 5.2}, "rev-vdW-DF2 against r²SCAN+rVV10": {"on_each_member's_sign": {"agree": 4, "disagree": 0, "too_close_to_tell": 1}, "on_each_pair's_order": {"agree": 10, "disagree": 0}, "mean_difference": -0.138, "mean_absolute_difference_as_percent_of_the_mean_size": 18.2, "mean_absolute_difference_in_changes_between_members_as_percent_of_their_mean_size": 7.3}, "RPBE against r²SCAN+rVV10": {"on_each_member's_sign": {"agree": 4, "disagree": 0, "too_close_to_tell": 1}, "on_each_pair's_order": {"agree": 10, "disagree": 0}, "mean_difference": -0.172, "mean_absolute_difference_as_percent_of_the_mean_size": 22.7, "mean_absolute_difference_in_changes_between_members_as_percent_of_their_mean_size": 10.0}}}]}